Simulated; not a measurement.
{"what": "One Ar atom of 50 eV hits aminated monoclinic HfO₂(001), with 3.8 bridging NH₂ and 3.8 bridging OH per nm², after adding 3.8 HF per nm², along the normal, as an ion from a plasma would", "aimed_at": "point 1 of an evenly scattered sequence", "series": "Other records change one of the energy, the projectile, the angle, the aim and the surface.", "method": "Born–Oppenheimer dynamics on r²SCAN forces from plane-wave PAW DFT in VASP, at a cutoff of 400 eV, with the PAW files H_GW, N_GW_new, O_GW_new, Hf_sv_GW, F_GW_new and Ar_GW, the Γ point, Gaussian smearing of 0.08 eV and no dipole correction. Our script moved the atoms by velocity Verlet, with a varying time step. The slab was relaxed in r²SCAN, to forces of 0.03 eV/Å, and starts at rest, with no thermal or zero-point motion. The Ar arrives as a neutral atom with 50 eV far from the surface, and stands for an ion that has been neutralised on its way in. The atoms at the slab's back are on weak springs, with friction and a mass of at least 16 daltons, so that they take up the shock as a deep solid would. Atoms over 4.1 Å to the side of the first contact have a weaker friction, which takes up what would have spread sideways, unless the projectile has touched them or they're off their sites. Spin-polarised states are tried as atoms come loose. They're also tried every 70 steps while a bond is broken. From 85 fs on, up to 32 more trials come every four steps while a recoil of B, C, N, O, S, Se, Mo or W that has been torn from its bonds has no moment, or has come back with a high spin (when a lower one is tried), and up to 20 of them every ten steps while a bond is broken and there's no spin. A torn recoil counts as loose. If a trial's state is lower, and the atom or group that gains the moment is loose, that gets the difference back as motion, having been pulled back by too high a state. Otherwise the difference is lost. Whatever comes clear of the slab is taken out of the cell, and its energy is corrected for the rest of its way by calculating it and the slab apart. The run ends 60 fs after the last atom had 1 eV or was on its way out, or at a limit of time or steps. It goes on for up to 510 fs after the hardest collision while a halogen, or a projectile heavier than He, is driven in and most of the energy is potential, since it may then rebound. If a bond has changed, an atom other than H is over 2 Å from its place, or the slab has gained or lost an atom, it's then relaxed with its back held, which is a sudden quench.", "surface": "The slab was cut from the bulk crystal, with 4 trilayers, of which the lowest is held. NH₃ was split on it, at places that were sought with the learned potential PET-MAD and ranked in r²SCAN+rVV10. Its back has the same ending, which is held too. The modified layer is the lowest of 11,951 structures that a search on learned potentials tried, of which r²SCAN+rVV10 in our DFT code relaxed and ranked the best. It needn't be the form that a plasma leaves. The cell is Hf₃₂N₈O₆₄F₄H₂₈, over 106 Å², and 13.2 Å thick. Here only 36 atoms count as its back, and the rest are free. Before the impact, as judged by distance, 4 of the cell's 4 F atoms are already bonded to the host.", "known_errors": "This is one trajectory, and no yield or mean. The first collision changes smoothly with the aim and the energy, but what leaves and what damage stays can change wholly with a shift of a few tenths of an Å, as a real surface's vibrations would bring. The surface is undamaged, where one under a plasma is soon disordered. The electrons stay in their ground state, so an ion's neutralisation energy and any heating of the electrons are left out. Along the part of its path that lies no more than 1 Å outside the slab, Lindhard and Scharff's formula puts the projectile's loss to them at 2.7 eV (5% of its energy), which is only a rough guide for so slow an atom, and ignores the slab's gap, which should lessen it. The usual cells' sizes and frictions were tested with the learned potential NEP89 and a ZBL repulsion, on 780 impacts of Ar at 25 to 75 eV on 13 surfaces, against cells of about 800 to 1,500 atoms, which for the amorphous ones were wider but no deeper. The projectile's fate was the same in 97%, and the energy that it kept differed by a mean 0.4% of the impact's. Where either cell lost an atom off its top, both lost as many in about 70%. The counts of broken bonds differed by 28% of their mean. This sort of impact hasn't been checked against measurements.", "doubts": ["Some of these results are doubtful; see the notes after them."], "depths": "Depths count down from the host's top, which is the highest atom of its own elements in the slab at rest, outside any loose molecule, and are negative above that. Bonds are judged by distance.", "first_atoms_near_the_line_of_flight_in_r²SCAN": [{"atom": "F", "depth_Å": -0.26, "off_the_line_by_Å": 0.12, "bonded_to": "2 Hf", "its_shortest_bond_Å": 2.15, "Bader_charge_e": -0.78}, {"atom": "Hf", "depth_Å": 0.81, "off_the_line_by_Å": 1.94, "bonded_to": "1 N, 5 O and 1 F", "its_shortest_bond_Å": 2.01, "Bader_charge_e": 2.64}, {"atom": "Hf", "depth_Å": 1.22, "off_the_line_by_Å": 1.54, "bonded_to": "6 O and 1 F", "its_shortest_bond_Å": 2.03, "Bader_charge_e": 2.66}, {"atom": "O", "depth_Å": 2.22, "off_the_line_by_Å": 0.42, "bonded_to": "4 Hf", "its_shortest_bond_Å": 2.12, "Bader_charge_e": -1.35}], "outcome_in_r²SCAN": "The Ar is reflected, and keeps 4.30 eV (8.6% of its energy). Nothing else leaves within 343 fs. Once relaxed, atoms of the slab that have moved by over 1 Å: 2 O, 1 F and 3 H (the deepest began 2.2 Å beneath the host's top), of which 2 took a like atom's place (2 with no change of bonds, as when a group turns). The furthest move is 3.02 Å. Bonds between its remaining atoms that are broken: 3 Hf–O. New ones: 2 Hf–F and 2 Hf–O (2.09 to 2.60 Å).", "the_trajectory_in_r²SCAN": {"fs": 343, "steps": 252, "the_projectile's_greatest_depth_Å": -0.12, "its_closest_approaches_Å": {"F": 1.32, "H": 2.18, "Hf": 2.13, "N": 3.07, "O": 2.38}, "what_came_clear": [{"what": "Ar", "through": "the top", "clear_after_fs": 156, "kinetic_energy_far_away_eV": 4.3, "degrees_from_the_normal": 3, "turned_by_degrees": 177, "cost_of_the_rest_of_its_way_when_taken_out_eV": 0.02}], "greatest_kinetic_energy_of_one_of_the_slab's_atoms_eV": {"O": {"in_the_trajectory": 17.55, "from_a_head-on_collision_of_two_free_atoms": 40.84}, "Hf": {"in_the_trajectory": 1.58, "from_a_head-on_collision_of_two_free_atoms": 29.89}, "N": {"in_the_trajectory": 0.35, "from_a_head-on_collision_of_two_free_atoms": 38.44}, "H": {"in_the_trajectory": 0.34, "from_a_head-on_collision_of_two_free_atoms": 4.8}, "F": {"in_the_trajectory": 26.69, "from_a_head-on_collision_of_two_free_atoms": 43.68}}, "where_the_energy_is_at_the_end_eV": {"the_motion_of_all_that_left": 4.3, "the_motion_of_all_that_stayed": 12.41, "potential_energy": 16.38, "taken_up_by_friction": 18.22, "lost_by_the_total's_error": -1.31}, "some_steps": {"columns": ["fs", "the projectile's depth, Å", "its kinetic energy, eV", "its nearest atom, Å", "the slab's kinetic energy, eV", "the potential energy, eV"], "rows": [[0.8, -3.82, 50.03, "H 3.00", 0.0, -0.03], [5.0, -3.17, 50.01, "H 2.67", 0.0, 0.0], [9.2, -2.52, 49.39, "F 2.26", 0.0, 0.62], [13.4, -1.89, 43.67, "F 1.66", 0.38, 5.93], [17.8, -1.32, 23.51, "F 1.32", 8.63, 17.94], [18.8, -1.22, 18.93, "F 1.33", 12.75, 18.4], [30.0, -0.59, 3.44, "F 2.29", 24.96, 21.69], [61.1, -0.16, 0.55, "F 2.05", 21.64, 27.95], [97.1, -1.43, 4.23, "H 2.61", 14.96, 28.91], [110.6, -2.04, 4.34, "H 2.78", 17.61, 25.0], [124.1, -2.66, 4.34, "H 2.68", 17.03, 24.55], [151.1, -3.89, 4.32, "H 3.22", 19.32, 20.04], [191.6, null, null, null, 17.0, 19.38], [313.1, null, null, null, 13.67, 16.47]]}}, "the_hardest_collision": {"about": "The step with the greatest force on the projectile, before anything had left. Its potential energy counts from the slab at rest and the projectile far away, and is a single point in each method on r²SCAN's structures.", "fs": 17.8, "depth_Å": -1.32, "nearest_atom": "F", "distance_Å": 1.32, "r²SCAN_force_eV_per_Å": 47.4, "the_projectile's_kinetic_energy_eV": 23.51, "potential_energy_eV": {"r²SCAN": 17.94, "r²SCAN+rVV10": 17.74, "PBEsol": 17.09, "RPBE": 18.41}, "the_methods'_spread": "1.32 eV, which is 3% of the impact's energy"}, "afterwards": {"about": "The slab was relaxed in r²SCAN to forces of 0.04 eV/Å, which can leave a few tenths of an eV of strain. The lasting energy is that of this slab, and of each atom or group that was taken out, relaxed and at rest, over the untouched slab's and the free projectile's. The other methods' are single points on r²SCAN's structures.", "lasting_energy_eV (negative is downhill)": {"r²SCAN": 3.17, "r²SCAN+rVV10": 3.15, "PBEsol": 3.13, "RPBE": 2.83}, "methods_on_its_sign": "they agree", "starting_places_with_no_like_atom_within_1_Å": "2 O, 1 F and 1 H", "the_furthest_moves_of_over_1_Å": ["O from 0.36 0.22 -2.22 to 3.20 1.10 -1.72", "H from 3.38 1.31 -0.15 to 1.49 -0.75 0.35", "F from 0.12 0.02 0.26 to 0.50 0.13 -1.95", "H from 1.30 -1.72 1.32 to 2.84 -2.61 1.29", "H from 2.74 -2.57 1.29 to 1.99 -3.91 1.86", "O from 2.75 0.59 -0.45 to 2.17 -0.05 0.25"]}, "starting_structure": {"about": "36 atoms at and beneath the first contact, relaxed in r²SCAN. All places are in Cartesian Å, with x and y from the aim, and z from the host's top. The line of flight crosses x = y = 0 at z = 4.05.", "cell": [[10.179, 0.0, 0.0], [0.0, 10.368, 0.0], [0.0, 0.0, 27.2]], "r²SCAN_gap_on_these_k-points_eV": 4.28, "atoms": ["H 1.40 1.98 2.05", "H 1.40 -3.20 2.05", "H 1.30 -1.72 1.32", "H 1.30 3.46 1.32", "H -3.79 -1.72 1.32", "H -2.35 -2.57 1.29", "H -2.35 2.62 1.29", "H 2.74 -2.57 1.29", "H 2.74 2.62 1.29", "N 1.72 2.53 1.25", "N 1.72 -2.65 1.25", "N -3.37 2.53 1.25", "N -3.37 -2.65 1.25", "F 0.12 0.02 0.26", "O -0.66 -2.54 0.00", "O -0.66 2.65 0.00", "H -1.71 1.31 -0.15", "H 3.38 1.31 -0.15", "H -1.71 -3.88 -0.15", "O -2.34 0.59 -0.45", "O 2.75 0.59 -0.45", "Hf 0.92 1.71 -0.81", "Hf 0.92 -3.48 -0.81", "Hf -1.17 -1.00 -1.22", "Hf 3.92 -1.00 -1.22", "Hf -1.17 4.19 -1.22", "O 2.15 -1.99 -1.48", "O -2.94 -1.99 -1.48", "O 2.15 3.19 -1.48", "O 0.36 0.22 -2.22", "O -0.10 -2.46 -2.51", "O -0.10 2.73 -2.51", "O -1.92 -0.28 -3.13", "O 3.17 -0.28 -3.13", "Hf 1.46 -1.35 -3.44", "Hf -0.74 1.21 -3.87"]}, "notes_on_the_results": {"doubts": ["The total energy rose by up to 1.31 eV (3% of the impact's energy)."]}, "run_times": ["r²SCAN relaxation in VASP (136 atoms): 3,380 s on 32 vCPUs (Intel Xeon).", "single points of a free atom or molecule in VASP, in several spin states (r²SCAN) (1 atoms): 32 s on 16 vCPUs (AMD EPYC).", "a leg of a r²SCAN trajectory in VASP, 4 runs (137 atoms): 4,023 to 7,492 s each on 32 vCPUs (AMD EPYC, Intel Xeon).", "r²SCAN relaxation in VASP, after an impact (136 atoms): 3,523 s on 32 vCPUs (AMD EPYC).", "single points in VASP (r²SCAN, r²SCAN+rVV10, PBEsol, RPBE), 3 runs (136 to 137 atoms): 316 to 571 s each on 32 vCPUs (AMD EPYC, Intel Xeon).", "single points of a free atom or molecule in VASP, in several spin states (r²SCAN, r²SCAN+rVV10, PBEsol, RPBE) (1 atoms): 54 s on 16 vCPUs (AMD EPYC).", "r²SCAN single point in VASP, with Bader's charges by critic2 (136 atoms): 278 s on 32 vCPUs (Intel Xeon)."]}